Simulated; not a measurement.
{"series": "Pairs of Ti on a site of Hf with a defect on a site of O in polar orthorhombic HfO2, at the charge +2", "what_changes": "the partner", "about": "These values are gathered from the members' own records, and the series may have further members that aren't given here. A pair of members is compared in the methods that have both. The methods disagree on it if two put it in opposite orders, each by more than any stated margin, and it's otherwise too close to tell if one is within that margin. Signs are counted likewise. A percentage is null where the mean size is within the margin. Agreement between methods doesn't show that they're right.", "quantities": [{"quantity": "the relaxation volume with the Fermi level tied to the conduction band's edge, in Å³", "methods_and_checks": ["Plane-wave PAW DFT, from supercells' stresses, with each method on its own lattice. Against measurements, and as a share of their mean size, HSE06 missed the volumes of 12 dopants in Si, Ge, GaAs and diamond by 20% on average, the pressure shifts of 16 levels in Si, Ge, GaAs and InP by 19%, and the traceless dipoles of 6 defects in Si and diamond by 26%, with every clear sign right. Most of those levels' shifts are largely the band's own. No other host was checked, and so no oxide or nitride."], "members": [{"member": "C on a site of O", "HSE06": 2.8, "DD-r²SCAN": 3.4, "r²SCAN": 3.6}, {"member": "a vacancy of O", "HSE06": -1.5, "DD-r²SCAN": -1.0, "r²SCAN": -0.8}], "agreement": {"margin": 0.7, "all methods": {"on_each_member's_sign": {"agree": 2, "disagree": 0}, "on_each_pair's_order": {"agree": 1, "disagree": 0}}, "DD-r²SCAN against HSE06": {"on_each_member's_sign": {"agree": 2, "disagree": 0}, "on_each_pair's_order": {"agree": 1, "disagree": 0}, "mean_difference": 0.55, "mean_absolute_difference_as_percent_of_the_mean_size": 25.6, "mean_absolute_difference_in_changes_between_members_as_percent_of_their_mean_size": 2.3}, "r²SCAN against HSE06": {"on_each_member's_sign": {"agree": 2, "disagree": 0}, "on_each_pair's_order": {"agree": 1, "disagree": 0}, "mean_difference": 0.75, "mean_absolute_difference_as_percent_of_the_mean_size": 34.9, "mean_absolute_difference_in_changes_between_members_as_percent_of_their_mean_size": 2.3}}}]}